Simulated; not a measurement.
{"what": "One Cl atom of 25 eV hits bare amorphous InGaZnO₄, along the normal, as an ion from a plasma would", "aimed_at": "point 1 of an evenly scattered sequence", "series": "Other records change one of the energy, the projectile, the angle, the aim and the surface.", "method": "Born–Oppenheimer dynamics on r²SCAN forces from plane-wave PAW DFT in VASP, at a cutoff of 400 eV, with the PAW files O_GW_new, Zn_GW, In_d_GW, Ga_d_GW, H_GW and Cl_h, the Γ point, Gaussian smearing of 0.08 eV and no dipole correction. Our script moved the atoms by velocity Verlet, with a varying time step. The slab was relaxed in r²SCAN, to forces of 0.04 eV/Å, and starts at rest, with no thermal or zero-point motion. The Cl arrives as a neutral atom with 25 eV far from the surface, and stands for an ion that has been neutralised on its way in. It starts spin-polarised, and the total spin is free to change. The atoms at the slab's back are on weak springs, with friction and a mass of at least 16 daltons, so that they take up the shock as a deep solid would. Atoms over 6.1 Å to the side of the first contact have a weaker friction, which takes up what would have spread sideways, unless the projectile has touched them or they're off their sites. Spin-polarised states are tried as atoms come loose. They're also tried every 70 steps while a bond is broken. If a trial's state is lower, and the atom or group that gains the moment is loose, that gets the difference back as motion, having been pulled back by too high a state. Otherwise the difference is lost. Whatever comes clear of the slab is taken out of the cell, and its energy is corrected for the rest of its way by calculating it and the slab apart. The run ends 60 fs after the last atom had 1 eV or was on its way out, or at a limit of time or steps. It goes on for up to 510 fs after the hardest collision while a halogen, or a projectile heavier than He, is driven in and most of the energy is potential, since it may then rebound. If a bond has changed, an atom other than H is over 2 Å from its place, or the slab has gained or lost an atom, it's then relaxed with its back held, which is a sudden quench. Any fall to another spin state that VASP made by itself, between trials, counts in the total's error.", "surface": "The slab was cut from a glass that the learned potential PET-MAD-S 1.6 quenched from the melt, and that r²SCAN+rVV10 relaxed to zero stress. Its lower part is held, and carries three split water molecules. That potential placed the water, and annealed the slab, and r²SCAN+rVV10 then chose among several forms. This is one patch of 1.2 nm² of one glass, whose sites differ from each other and from other patches'. For this impact it was repeated sideways, to 2 times the area. The cell is Ga₂₄In₂₄Zn₂₄O₁₀₂H₁₂, over 233 Å², and 11.4 Å thick. Here only 40 atoms count as its back, and the rest are free.", "known_errors": "This is one trajectory, and no yield or mean. The first collision changes smoothly with the aim and the energy, but what leaves and what damage stays can change wholly with a shift of a few tenths of an Å, as a real surface's vibrations would bring. The surface is undamaged, where one under a plasma is soon disordered. The electrons stay in their ground state, so an ion's neutralisation energy and any heating of the electrons are left out. Along the part of its path that lies no more than 1 Å outside the slab, Lindhard and Scharff's formula puts the projectile's loss to them at 1.5 eV (6% of its energy), which is only a rough guide for so slow an atom. The usual cells' sizes and frictions were tested with the learned potential NEP89 and a ZBL repulsion, on 780 impacts of Ar at 25 to 75 eV on 13 surfaces, against cells of about 800 to 1,500 atoms, which for the amorphous ones were wider but no deeper. The projectile's fate was the same in 97%, and the energy that it kept differed by a mean 0.4% of the impact's. Where either cell lost an atom off its top, both lost as many in about 70%. The counts of broken bonds differed by 28% of their mean. This sort of impact hasn't been checked against measurements.", "depths": "Depths count down from the host's top, which is the highest atom of its own elements in the slab at rest, outside any loose molecule, and are negative above that. Bonds are judged by distance.", "first_atoms_near_the_line_of_flight_in_r²SCAN": [{"atom": "O", "depth_Å": 2.03, "off_the_line_by_Å": 0.86, "bonded_to": "1 Ga, 1 In and 1 Zn", "its_shortest_bond_Å": 1.86, "Bader_charge_e": -1.24}, {"atom": "Zn", "depth_Å": 2.03, "off_the_line_by_Å": 1.02, "bonded_to": "3 O", "its_shortest_bond_Å": 1.87, "Bader_charge_e": 1.23}, {"atom": "In", "depth_Å": 3.81, "off_the_line_by_Å": 1.78, "bonded_to": "5 O", "its_shortest_bond_Å": 2.11, "Bader_charge_e": 1.9}, {"atom": "O", "depth_Å": 4.96, "off_the_line_by_Å": 1.19, "bonded_to": "2 Ga and 1 In", "its_shortest_bond_Å": 1.88, "Bader_charge_e": -1.3}], "outcome_in_r²SCAN": "The Cl stays, and once relaxed lies 0.8 Å beneath the host's top, bonded to 2 Ga and 1 O (1.70 to 2.71 Å). Nothing leaves within 270 fs. Once relaxed, atoms of the slab that have moved by over 1 Å: 2 Ga, 1 Zn and 3 O (the deepest began 4.4 Å beneath the host's top). The furthest move is 1.96 Å. Bonds between its remaining atoms that are broken: 3 Ga–O, 2 Zn–O and 1 In–O. New ones: 4 Zn–O, 2 Ga–O and 1 In–O (2.00 to 2.35 Å).", "the_trajectory_in_r²SCAN": {"fs": 270, "steps": 133, "the_projectile's_greatest_depth_Å": 1.64, "its_closest_approaches_Å": {"Ga": 2.16, "In": 2.91, "O": 1.4, "Zn": 1.51}, "greatest_kinetic_energy_of_one_of_the_slab's_atoms_eV": {"O": {"in_the_trajectory": 4.12, "from_a_head-on_collision_of_two_free_atoms": 21.43}, "In": {"in_the_trajectory": 1.31, "from_a_head-on_collision_of_two_free_atoms": 18.03}, "Ga": {"in_the_trajectory": 1.62, "from_a_head-on_collision_of_two_free_atoms": 22.35}, "Zn": {"in_the_trajectory": 9.62, "from_a_head-on_collision_of_two_free_atoms": 22.8}}, "where_the_energy_is_at_the_end_eV": {"the_motion_of_all_that_left": 0.0, "the_motion_of_all_that_stayed": 8.61, "potential_energy": 12.36, "taken_up_by_friction": 3.57, "lost_by_the_total's_error": 0.46}, "some_steps": {"columns": ["fs", "the projectile's depth, Å", "its kinetic energy, eV", "its nearest atom, Å", "the slab's kinetic energy, eV", "the potential energy, eV"], "rows": [[0.8, -1.71, 25.19, "O 3.84", 0.0, -0.19], [6.1, -1.08, 25.37, "O 3.23", 0.0, -0.38], [11.5, -0.45, 25.74, "O 2.63", 0.01, -0.75], [16.8, 0.18, 25.2, "O 2.06", 0.05, -0.28], [22.5, 0.8, 16.69, "O 1.59", 0.81, 7.49], [25.6, 1.06, 9.27, "O 1.45", 3.52, 12.25], [32.7, 1.32, 4.16, "O 1.46", 14.0, 6.73], [49.4, 1.34, 2.05, "O 1.85", 16.72, 6.12], [101.9, 1.31, 0.49, "O 1.80", 10.33, 13.83], [143.1, 1.59, 0.29, "O 1.89", 9.36, 14.23], [185.1, 1.43, 0.27, "O 1.67", 8.02, 14.54], [269.7, 1.59, 0.27, "O 1.75", 8.34, 12.36]]}}, "the_hardest_collision": {"about": "The step with the greatest force on the projectile, before anything had left. Its potential energy counts from the slab at rest and the projectile far away, and is a single point in each method on r²SCAN's structures.", "fs": 25.6, "depth_Å": 1.06, "nearest_atom": "O", "distance_Å": 1.45, "r²SCAN_force_eV_per_Å": 44.2, "the_projectile's_kinetic_energy_eV": 9.27, "potential_energy_eV": {"r²SCAN": 12.25, "r²SCAN+rVV10": 12.03, "PBEsol": 11.13, "RPBE": 12.88}, "the_methods'_spread": "1.75 eV, which is 7% of the impact's energy"}, "afterwards": {"about": "The slab was relaxed in r²SCAN to forces of 0.07 eV/Å, which can leave a few tenths of an eV of strain. The lasting energy is that of this slab over the untouched slab's and the free projectile's. The other methods' are single points on r²SCAN's structures.", "lasting_energy_eV (negative is downhill)": {"r²SCAN": 2.72, "r²SCAN+rVV10": 2.53, "PBEsol": 1.73, "RPBE": 2.54}, "methods_on_its_sign": "they agree", "starting_places_with_no_like_atom_within_1_Å": "2 Ga, 1 Zn and 3 O", "the_projectile's_place": "0.21 2.33 -0.82", "the_furthest_moves_of_over_1_Å": ["Zn from -0.13 -1.01 -2.03 to -0.49 -2.35 -3.43", "O from 0.25 0.82 -2.03 to 1.33 1.19 -1.43", "O from -0.29 3.81 -1.58 to -1.40 4.24 -1.09", "O from 2.87 3.57 -2.60 to 2.88 4.80 -2.47", "Ga from -0.86 2.26 -2.41 to -1.49 3.20 -2.55", "Ga from 0.74 -2.62 -4.41 to 1.70 -2.19 -4.81"]}, "starting_structure": {"about": "36 atoms at and beneath the first contact, relaxed in r²SCAN. All places are in Cartesian Å, with x and y from the aim, and z from the host's top. The line of flight crosses x = y = 0 at z = 1.94.", "cell": [[-10.511, 10.751, 0.0], [-11.147, -10.751, 0.0], [0.0, 0.0, 25.4]], "r²SCAN_gap_on_these_k-points_eV": 2.0, "atoms": ["O 2.21 2.76 0.00", "O -2.07 -4.00 -0.42", "O 0.96 -5.01 -0.95", "In 3.62 1.94 -1.18", "Ga 1.60 3.92 -1.21", "Ga -0.90 -5.07 -1.34", "O -0.29 3.81 -1.58", "Zn 2.17 -3.83 -1.62", "O 3.87 -3.15 -1.79", "Ga -2.45 -2.99 -1.89", "O 0.25 0.82 -2.03", "Zn -0.13 -1.01 -2.03", "O -2.01 -1.23 -2.21", "O 3.04 0.37 -2.40", "Ga -0.86 2.26 -2.41", "Zn 3.28 -1.47 -2.44", "O -2.61 1.77 -2.57", "Ga -4.47 2.13 -2.59", "O 1.21 -2.29 -2.61", "O 2.87 3.57 -2.60", "O -1.14 -4.04 -2.88", "O -3.70 -3.47 -3.20", "O -4.80 0.55 -3.59", "In -2.76 0.05 -3.80", "In 1.53 0.92 -3.81", "O -0.12 2.28 -4.15", "O 4.22 -1.61 -4.20", "Ga 0.74 -2.62 -4.41", "O 0.86 -0.82 -4.96", "Ga -0.46 3.87 -5.02", "O 3.18 1.38 -5.02", "O -0.65 -3.59 -5.27", "O -2.62 -1.07 -5.46", "O -2.69 1.69 -5.54", "O 0.76 1.30 -6.80", "Ga 1.06 -0.52 -6.82"]}, "run_times": ["r²SCAN relaxation in VASP, 2 runs (186 atoms): 4,363 to 9,011 s each on 32 vCPUs (AMD EPYC).", "single points of a free atom or molecule in VASP, in several spin states (r²SCAN) (1 atoms): 28 s on 16 vCPUs (AMD EPYC).", "a leg of a r²SCAN trajectory in VASP, 9 runs (187 atoms): 4,393 to 8,209 s each on 32 vCPUs (AMD EPYC, Intel Xeon).", "r²SCAN relaxation in VASP, after an impact, 2 runs (187 atoms): 13,403 to 15,054 s each on 32 vCPUs (AMD EPYC, Intel Xeon).", "single points in VASP (r²SCAN, r²SCAN+rVV10, PBEsol, RPBE), 3 runs (186 to 187 atoms): 1,738 to 2,742 s each on 32 vCPUs (AMD EPYC).", "single points of a free atom or molecule in VASP, in several spin states (r²SCAN, r²SCAN+rVV10, PBEsol, RPBE) (1 atoms): 68 s on 16 vCPUs (AMD EPYC).", "r²SCAN single point in VASP, with Bader's charges by critic2 (186 atoms): 1,355 s on 32 vCPUs (AMD EPYC)."]}